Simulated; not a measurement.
{"formula": "RaP3", "space_group": "P2_1/c", "property": "orbital make-up of the electronic states", "method": {"name": "r²SCAN+rVV10, with Löwdin's projections of the states", "program": "our DFT code", "known_error": "In our tests on 61 crystals, our DFT code and VASP agreed within 0.05 eV on a centre and 1 point on a share nine times in ten, but another choice of orbitals often changes a share by 10 to 60% of itself, and typically moves a centre by 0.1 eV, or by 0.3 for an early metal's d and 0.7 for a metal's p."}, "notes": ["Our DFT code projects the states on free atoms' orbitals, made orthogonal by Löwdin's method, and our own script averages over energy, so counts and shares are approximate.", "A shell's centre is the mean energy of the middle 80% of its filled states, over all its element's atoms, and its marks are the means around their 10% and 90% points. Its count includes its share of the bonds, so a formally empty shell has one too.", "Energies are from the valence-band top, and states are counted down to −17 eV. A shell may have gaps between its marks, so its centre is a mean and needn't be a level. Weight in a distant band can pull a mark far out, and the centre too.", "The shares of the highest filled and the lowest empty state are means over any states that are degenerate with them. Those within 0.3 eV can differ, since a flatter band nearby can outweigh that state.", "The rest of the states lies in shells that aren't named, such as most elements' outer s, or in no orbital, as between the atoms. Most metals' empty p shells aren't projected on, so their neighbours' counts and shares take in part of that weight.", "The empty d shell of Ra is projected on for the shares, and not for the counts.", "The d shell of Ra is wide enough to take in part of the neighbours' states, so its weight in the filled states can be too high.", "The values leave out spin–orbit coupling.", "The remaining notes are on the crystal's structure and ground state.", "Nearly all the compounds of Ra from which the hull is built are copies of like elements' compounds, so a missing competing phase is likelier than usual.", "The gap in r²SCAN+rVV10 is typically 20 to 30% too narrow, by our tests."], "values": {"filled_shells": {"P 3p": {"electrons_per_atom": 3.8, "centre_eV": -3.35, "lower_mark_eV": -9.3, "upper_mark_eV": -0.7}}, "shares_within_0.3_eV_of_the_valence_band_top_percent": {"P 3p": 79, "Ra 6d": 12, "the rest": 9}, "shares_within_0.3_eV_of_the_conduction_band_bottom_percent": {"Ra 6d": 37, "P 3p": 37, "the rest": 26}, "shares_of_the_highest_filled_state_percent": {"P 3p": 82, "Ra 6d": 12, "the rest": 5}, "shares_of_the_lowest_empty_state_percent": {"Ra 6d": 45, "P 3p": 36, "the rest": 19}}, "structure": {"cell": {"a": 6.687, "b": 7.83, "c": 8.305, "beta": 104.88}, "sites": [["Ra", "4e", 0.1899, 0.1144, 0.3013], ["P", "4e", 0.2029, 0.7292, 0.5435], ["P", "4e", 0.3109, 0.5422, 0.1892], ["P", "4e", 0.4586, 0.6307, 0.4447]], "relaxed_in": "r²SCAN+rVV10", "starting_structure": "a guess, made by putting other elements into another crystal's structure, with its cell estimated from like compounds, by learned potentials and a fit to DFT's volumes"}, "ground_state": {"method": "r²SCAN+rVV10", "program": "our DFT code", "energy_above_hull_meV_per_atom": 0, "magnetic_order": "none"}, "run_times": {"this_property": ["Our DFT code, r²SCAN+rVV10 single point with density of states, 2 runs (16 atoms, 48 k-points, 441-point k-mesh for the density of states): 43 to 47 s each on 16 vCPUs (Intel Xeon).", "Of these, the runs added for the analysis of the shells (methods run: r²SCAN+rVV10) used 13 vCPU-minutes.", "Of these, the runs added for the analysis of the band edges (methods run: r²SCAN+rVV10) used 11 vCPU-minutes.", "A calculation may also rest on runs that weren't added for it."]}}